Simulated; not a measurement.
{"formula": "Fr2SeBr4Cl2", "space_group": "I4/mmm", "property": "relaxed structure and formation energy", "method": {"name": "r²SCAN+rVV10", "program": "dft", "known_error": "On compounds with a large volume per atom in our tests, it missed measured formation enthalpies by 0.06 eV per atom and volumes by 1.7% on average."}, "notes": ["A learned potential took the relaxation's first steps, and DFT finished it. No distortion of lower symmetry was looked for, except any that an order of spins or orbitals brings, so the crystal may be unstable against one.", "The values with spin–orbit coupling rest on a further run, with no atom moved. All the others leave it out.", "The hull is built from a list of measured and predicted phases of these elements, in the same method. Most of those were relaxed by a learned potential and then loosely by DFT, which in a few left the potential's cell as it was.", "Our list of phases has no other structure of this formula, so none was compared.", "Nearly all the compounds of Fr from which the hull is built are copies of like elements' compounds, so a missing competing phase is likelier than usual.", "Francium has no stable isotope, so this crystal is radioactive.", "The gap of a halide in r²SCAN+rVV10 is typically 25 to 35% too narrow, by our tests."], "structure": {"cell": {"a": 7.479, "c": 10.872}, "sites": [["Fr", "4d", 0, 0.5, 0.25], ["Se", "2a", 0, 0, 0], ["Br", "8h", 0.245, 0.245, 0], ["Cl", "4e", 0, 0, 0.2236]], "relaxed_in": "r²SCAN+rVV10", "before_relaxation": {"source": "a guess, made by putting other elements into another crystal's structure, with its cell estimated from like compounds, by learned potentials and a fit to DFT's volumes", "space_group": "I4/mmm", "cell": {"a": 7.622, "c": 11.001}, "sites": [["Fr", "4d", 0, 0.5, 0.25], ["Se", "2a", 0, 0, 0], ["Br", "8h", 0.243, 0.243, 0], ["Cl", "4e", 0, 0, 0.2235]]}}, "values": {"formation_energy_eV_per_atom": -1.19, "energy_above_hull_meV_per_atom": 3, "band_gap_eV": 2.04, "gap_is_direct": false, "least_direct_gap_eV": 2.37, "density_g_per_cm3": 5.0, "volume_Å3_per_atom": 33.78, "magnetic_order": "none", "formation_energy_with_spin_orbit_eV_per_atom": -1.188, "band_gap_with_spin_orbit_eV": 1.99, "least_direct_gap_with_spin_orbit_eV": 2.25, "dimensions_of_bonding": 3, "is_polar": false, "nearest_neighbours_Å": {"Se–Cl": 2.43, "Se–Br": 2.59, "Fr–Cl": 3.75}, "neighbours": {"Fr": "4 Cl at 3.75 Å and 8 Br at 3.79 Å [FrCl₄Br₈ cuboctahedron]", "Se": "2 Cl at 2.43 Å and 4 Br at 2.59 Å [SeCl₂Br₄ octahedron]", "Br": "1 Se at 2.59 Å and 4 Fr at 3.79 Å", "Cl": "1 Se at 2.43 Å and 4 Fr at 3.75 Å"}, "lowest_mixture_of_other_formulas": [{"formula": "Fr2SeBr6", "space_group": "Fm-3m", "share_of_atoms": 0.667, "formation_energy_eV_per_atom": -1.082, "structure_is_by_analogy": true}, {"formula": "Fr2SeCl6", "space_group": "Fm-3m", "share_of_atoms": 0.333, "formation_energy_eV_per_atom": -1.417, "structure_is_by_analogy": true}], "energy_above_that_mixture_meV_per_atom": 3}, "notes_on_the_results": {"notes": ["The formation energy is relative to bcc Fr (a calculated form, as the solid has never been made), trigonal Se, solid Br₂ and Cl₂ molecules.", "The relaxed crystal is itself among the listed phases, one built by analogy with a form of Cs₂SeBr₄Cl₂.", "No moments survive from a start with parallel spins.", "The band gap is indirect, from Γ to the zone-boundary point k = (0.5, 0, 0.5). The least direct gap lies at the zone-boundary point k = (0.5, 0, 0.5). Here k is in the reciprocal axes of the conventional cell."]}, "run_times": {"relaxation_and_ground_state": ["The learned potential PET-MAD, first guess at the structure, which DFT may not use (9 atoms): 16 s on 4 vCPUs (AMD EPYC).", "r²SCAN+rVV10 single point, 3 runs (9 atoms): from 31 s (3×3×3 k-mesh) to 57 s (3×3×3 k-mesh, spin-polarised) on 4 vCPUs (Intel Xeon), summing to 2.0 min.", "r²SCAN+rVV10 relaxation (9 atoms, 3×3×3 k-mesh, 6 steps): 2.5 min on 4 vCPUs (Intel Xeon).", "r²SCAN+rVV10 single point with band energies, 3 runs (9 atoms, 3×3×3 k-mesh): from 38 s (bands at 10 k-points) to 47 s (bands at 43 k-points) on 4 vCPUs (Intel Xeon), summing to 2.1 min.", "r²SCAN+rVV10+SOC single point with band energies (9 atoms, 3×3×3 k-mesh, bands at 9 k-points): 63 s on 16 vCPUs (Intel Xeon).", "Together these used 44 vCPU-minutes."]}}